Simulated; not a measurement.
{"series": "Pairs of C on a site of O with a defect on a site of Zr in polar Hf0.5Zr0.5O2 with its cations ordered, at the charge -1", "what_changes": "the partner", "about": "These values are gathered from the members' own records, and the series may have further members that aren't given here. A pair of members is compared in the methods that have both. The methods disagree on it if two put it in opposite orders, each by more than any stated margin, and it's otherwise too close to tell if one is within that margin. Signs are counted likewise. A percentage is null where the mean size is within the margin. Agreement between methods doesn't show that they're right.", "quantities": [{"quantity": "the relaxation volume with the Fermi level tied to the valence band's edge, in Å³", "methods_and_checks": ["Plane-wave PAW DFT, from supercells' stresses, with each method on its own lattice. Against measurements, and as a share of their mean size, HSE06 missed the volumes of 12 dopants in Si, Ge, GaAs and diamond by 20% on average, the pressure shifts of 16 levels in Si, Ge, GaAs and InP by 19%, and the traceless dipoles of 6 defects in Si and diamond by 26%, with every clear sign right. Most of those levels' shifts are largely the band's own. No other host was checked, and so no oxide or nitride."], "members": [{"member": "La on a site of Zr", "HSE06": 16.3, "DD-r²SCAN": 16.5, "r²SCAN": 16.4}, {"member": "Y on a site of Zr", "HSE06": 10.1, "DD-r²SCAN": 10.3, "r²SCAN": 10.1}], "agreement": {"margin": 0.7, "all methods": {"on_each_member's_sign": {"agree": 2, "disagree": 0}, "on_each_pair's_order": {"agree": 1, "disagree": 0}}, "DD-r²SCAN against HSE06": {"on_each_member's_sign": {"agree": 2, "disagree": 0}, "on_each_pair's_order": {"agree": 1, "disagree": 0}, "mean_difference": 0.2, "mean_absolute_difference_as_percent_of_the_mean_size": 1.5, "mean_absolute_difference_in_changes_between_members_as_percent_of_their_mean_size": 0.0}, "r²SCAN against HSE06": {"on_each_member's_sign": {"agree": 2, "disagree": 0}, "on_each_pair's_order": {"agree": 1, "disagree": 0}, "mean_difference": 0.05, "mean_absolute_difference_as_percent_of_the_mean_size": 0.4, "mean_absolute_difference_in_changes_between_members_as_percent_of_their_mean_size": 1.6}}}]}